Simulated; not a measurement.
{"material": "ScOs2", "structure_type": "space group P6_3/mmc", "space_group": "P6_3/mmc (194)", "method": "Plane-wave PAW DFT, on a perfect, fully ordered crystal. r²SCAN, PBEsol and RPBE each relaxed it at 0 K within its space group, and searched its primitive cell for a lower electronic or magnetic state. Each keeps its own lattice. The main method is r²SCAN, whose lattice and moments any further method takes, with no such search. Spin–orbit coupling is left out unless it's named. The values are thermal means at 295 K over the interpolated bands' Fermi surface, of both spins. ρλ is the resistivity times the mean free path if every state has the same path, and at equal specularity and reflection a lower one usually means that walls and grain boundaries cost less. Its mean is that of the mean conductivity. The ballistic conductance is per area of the named plane. Sheets are counted in the double-zone scheme where the space group sticks bands together. A separate HSE06 run did search for a lower state, and the doubts give its result. These values have no lab check of their own.", "conventional_cell_by_method": {"r²SCAN": {"a_A": 5.1806, "c_A": 8.5263}, "PBEsol": {"a_A": 5.1607, "c_A": 8.466}, "RPBE": {"a_A": 5.2374, "c_A": 8.5956}}, "primitive_cell_in_r²SCAN": {"vectors_A": [[5.1806, 0.0, 0.0], [-2.5903, 4.4866, 0.0], [0.0, 0.0, 8.5263]], "fractional_sites": [["Sc", 0.3333, 0.6667, 0.0672], ["Sc", 0.6667, 0.3333, 0.5672], ["Sc", 0.6667, 0.3333, 0.9328], ["Sc", 0.3333, 0.6667, 0.4328], ["Os", 0.0, 0.0, 0.0], ["Os", 0.0, 0.0, 0.5], ["Os", 0.8267, 0.6533, 0.25], ["Os", 0.3467, 0.1733, 0.25], ["Os", 0.8267, 0.1733, 0.25], ["Os", 0.1733, 0.3467, 0.75], ["Os", 0.6533, 0.8267, 0.75], ["Os", 0.1733, 0.8267, 0.75]]}, "by_method": {"r²SCAN": {"rho_lambda_1e-16_ohm_m2": {"along a": 17.5, "along c": 6.07, "mean": 10.7}, "ballistic_conductance_1e15_S_m2": {"(0001)": 0.953, "(10-10)": 0.474, "(11-20)": 0.483, "(10-11)": 0.671, "mean over all planes": 0.698}, "area_of_both_spins_per_A2": 28.4, "mean_speed_1e5_m_s": 3.71, "states_per_eV_and_atom": 0.882}, "PBEsol": {"rho_lambda_1e-16_ohm_m2": {"along a": 16.4, "along c": 5.88, "mean": 10.3}, "ballistic_conductance_1e15_S_m2": {"(0001)": 0.987, "(10-10)": 0.501, "(11-20)": 0.509, "(10-11)": 0.704, "mean over all planes": 0.729}, "area_of_both_spins_per_A2": 29.7, "mean_speed_1e5_m_s": 3.62, "states_per_eV_and_atom": 0.923}, "RPBE": {"rho_lambda_1e-16_ohm_m2": {"along a": 17.6, "along c": 6.09, "mean": 10.8}, "ballistic_conductance_1e15_S_m2": {"(0001)": 0.951, "(10-10)": 0.47, "(11-20)": 0.478, "(10-11)": 0.669, "mean over all planes": 0.695}, "area_of_both_spins_per_A2": 28.3, "mean_speed_1e5_m_s": 3.43, "states_per_eV_and_atom": 0.976}, "r²SCAN with spin–orbit coupling": {"rho_lambda_1e-16_ohm_m2": {"along a": 19.5, "along c": 7.08, "mean": 12.3}, "ballistic_conductance_1e15_S_m2": {"(0001)": 0.808, "(10-10)": 0.417, "(11-20)": 0.423, "(10-11)": 0.588, "mean over all planes": 0.609}, "area_of_both_spins_per_A2": 24.8, "mean_speed_1e5_m_s": 3.0, "states_per_eV_and_atom": 0.962}, "LAK": {"rho_lambda_1e-16_ohm_m2": {"along a": 17.6, "along c": 6.23, "mean": 10.9}, "ballistic_conductance_1e15_S_m2": {"(0001)": 0.93, "(10-10)": 0.466, "(11-20)": 0.475, "(10-11)": 0.66, "mean over all planes": 0.686}, "area_of_both_spins_per_A2": 28.0, "mean_speed_1e5_m_s": 3.71, "states_per_eV_and_atom": 0.871}, "TASK": {"rho_lambda_1e-16_ohm_m2": {"along a": 17.9, "along c": 6.08, "mean": 10.9}, "ballistic_conductance_1e15_S_m2": {"(0001)": 0.952, "(10-10)": 0.465, "(11-20)": 0.475, "(10-11)": 0.662, "mean over all planes": 0.69}, "area_of_both_spins_per_A2": 28.1, "mean_speed_1e5_m_s": 3.96, "states_per_eV_and_atom": 0.823}, "HSE06": {"rho_lambda_1e-16_ohm_m2": {"along a": 19.5, "along c": 6.43, "mean": 11.6}, "ballistic_conductance_1e15_S_m2": {"(0001)": 0.899, "(10-10)": 0.431, "(11-20)": 0.442, "(10-11)": 0.616, "mean over all planes": 0.646}, "area_of_both_spins_per_A2": 26.3, "mean_speed_1e5_m_s": 4.05, "states_per_eV_and_atom": 0.759}}, "mean_rho_lambda": {"range_across_methods_as_percent_of_their_mean": 18.0, "over_copper's_in_the_same_functional": {"r²SCAN": 1.63, "PBEsol": 1.58, "RPBE": 1.56, "r²SCAN with spin–orbit coupling": 1.87, "LAK": 1.66, "TASK": 1.65, "HSE06": 1.76}}, "sheets_in_r²SCAN_at_0_K_with_at_least_1_percent_of_the_area": [{"copies": 1, "form": "open", "percent_of_the_area": 53.0, "mean_speed_1e5_m_s": 3.51}, {"copies": 1, "form": "open", "percent_of_the_area": 46.0, "mean_speed_1e5_m_s": 4.06}], "percent_of_the_projected_states_within_0.1_eV_of_the_Fermi_level_in_r²SCAN": {"Sc s": 2, "Sc p": 1, "Sc d": 18, "Os s": 2, "Os p": 3, "Os d": 73}, "notes_on_the_results": {"doubts": ["In HSE06 the program warned of a possible lower state, with a gap or unpaired spins, though true metals can get that warning too. A search of the primitive cell found none."]}, "run_times": ["r²SCAN relaxation of the crystal, with a search for lower electronic states, in the DFT code (12 atoms): 142 s on 32 vCPUs (AMD EPYC 9755).", "PBEsol relaxation of the crystal, with a search for lower electronic states, in the DFT code (12 atoms): 62 s on 32 vCPUs (AMD EPYC).", "RPBE relaxation of the crystal, with a search for lower electronic states, in the DFT code (12 atoms): 93 s on 32 vCPUs (Intel Xeon).", "r²SCAN Fermi surface, in the DFT code (12 atoms): 65 s on 16 vCPUs (Intel Xeon).", "PBEsol Fermi surface, in the DFT code (12 atoms): 14 s on 16 vCPUs (AMD EPYC).", "RPBE Fermi surface, in the DFT code (12 atoms): 19 s on 16 vCPUs (AMD EPYC 9755).", "r²SCAN with spin–orbit coupling Fermi surface, in the DFT code (12 atoms): 76 s on 16 vCPUs (AMD EPYC).", "LAK Fermi surface, in the DFT code (12 atoms): 38 s on 16 vCPUs (AMD EPYC 9755).", "TASK Fermi surface, in the DFT code (12 atoms): 36 s on 16 vCPUs (Intel Xeon).", "HSE06 Fermi surface, in the DFT code (12 atoms): 349 s on 16 vCPUs (Intel Xeon).", "HSE06 Fermi surface after a search for lower electronic states, in the DFT code (12 atoms): 1,029 s on 16 vCPUs (Intel Xeon 6975P-C)."]}